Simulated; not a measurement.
{"subject": "The ideal tensile strength of the Σ9 (114)[1-10] symmetric tilt boundary of W (bcc), with P as an interstitial", "series": ["Tensile strength of the Σ9 (114)[1-10] symmetric tilt boundary of W (bcc) with guests, at 4.7 atoms per nm²", "Tensile strength of grain boundaries of W (bcc) with P"], "method": "Plane-wave PAW DFT in VASP 6.6.1 (our patched build, which its runs name), at 0 K, without vibrations or spin–orbit coupling. A periodic bicrystal is stretched along its boundaries' normal, with its width held at the bulk's and no shear strain, and its atoms are relaxed at each step. The strength is the highest normal stress on that path. r²SCAN, PBEsol and RPBE each have a path of their own, on their own lattice and with their own random shaking. The cell is too small for a crack or a dislocation to start locally, so this is an ideal strength, far above a real one. The cell has 34 sites, is 4.5 Å across at its narrowest, and has two equivalent boundaries about 13 Å apart. Their starting form was proposed by a search on potentials, relaxed by DFT in our DFT code, and scaled to VASP's lattice. Strains count from that clean cell's height. Each boundary has one P atom for every 0.21 nm², started at the site that was lowest for it in a wider cell, though another may be lower at this coverage. Whether so much would gather there isn't tested. A large guest's path starts compressed, and that of a small one on a site may start stretched. The clean boundary is pulled in the same cell, which may be wider than its smallest repeat, and so weaker. The steps are of 3% strain, until the stress has fallen by a fifth, or for three steps after its highest. Two more, of 1.5% and 0.75%, then start from the highest point so far. Each step's start is shaken by 0.02 Å, and relaxed without symmetry, by an optimiser of ours, to 0.008 eV/Å, or until its stress is 30% under the highest. So a stress that is marked as not fully relaxed shows only where we stopped, and might have fallen to nothing. No test for saddles follows, and the highest point usually lies slightly past an instability. The datasets are P and W_sv, the cutoff is 450 eV, and the Gaussian smearing is 0.15 eV. The bicrystal's mesh is 7×6×1. Stresses are corrected for the basis's own (Pulay) stress, which was found from the bulk's energies, and is +0.1 GPa in r²SCAN. The k-points that are listed for the lattice's runs are counted before the crystal's symmetry reduced them. The paths have no spin. r²SCAN's highest point is also solved from a start with parallel moments on its transition metals, though a rough first run in PBEsol can remove weak ones.", "known_errors": "In our tests, other shaking and a finer k-mesh changed 15 strengths of six boundaries by a median 2%, but one by over 10% (Cu with Bi), and moved Cu's stresses before the peak by up to 9% of its strength, and Al's by about 5%. Merely rerunning an Ir boundary that rearranges changed its strength by up to 12%. Doubling the cell's narrow side lowered the strength of Mo's Σ5 (310) by 11%, and made the Σ3 (111) of Mo and W give way sooner too, but didn't change that of NiAl's Σ5 (310). A second code, our DFT code, with the unstretched cell's height and shear relaxed, gave seven r²SCAN strengths from 5% lower to 0.5% higher. ", "lab_check": "This sort passed its lab check, of the sign of a guest's effect in metals, but with no margin. By the median of two or three boundaries, r²SCAN had the right sign for 36 of 37 pairs of guest and metal that mechanical tests find embrittled, and for 4 of 6 that they find strengthened. Three of those six changes are within 2% of zero, and it wrongly has Th weaken Ir by about 30%. Two more pairs had too few values. Most of the measurements are loose, and the strengths' sizes are unchecked.", "the_clean_boundary": {"strain_percent_and_stress_GPa": {"r²SCAN": [[0.0, 0.0], [3.0, 11.7], [6.0, 21.3], [9.0, 28.8], [12.0, 33.5], [13.5, 34.2], [14.25, 20.6, "not fully relaxed"], [15.0, 21.8, "not fully relaxed"]], "PBEsol": [[0.0, 0.2], [3.0, 12.0], [6.0, 21.7], [9.0, 29.3], [12.0, 34.3], [13.5, 35.6], [14.25, 35.9], [15.0, 23.0, "not fully relaxed"]], "RPBE": [[0.0, -0.3], [3.0, 10.6], [6.0, 19.4], [9.0, 26.2], [12.0, 30.5], [13.5, 31.2], [14.25, 21.0, "not fully relaxed"], [15.0, 21.0, "not fully relaxed"]]}, "strength_GPa": {"r²SCAN": 34.2, "PBEsol": 35.9, "RPBE": 31.2}, "r²SCAN_at_the_highest_stress": {"mean_sideways_stress_GPa": 18.7, "shear_stress_on_the_plane_GPa": 0.0}, "r²SCAN_structures": {"most_stretched_bond": {"atoms": "W–W", "length_A": {"at_0_percent": 3.18, "at_the_highest_stress": 4.12}, "its_nearer_atom_from_a_boundary_A": 0.4}, "roomiest_hole": {"at_0_percent": {"radius_to_the_nearest_nucleus_A": 2.2, "that_atom's_first_distance_from_a_boundary_A": 2}, "at_the_highest_stress": {"radius_to_the_nearest_nucleus_A": 2.5, "that_atom's_first_distance_from_a_boundary_A": 3}, "at_15_percent_not_fully_relaxed": {"radius_to_the_nearest_nucleus_A": 2.7, "that_atom's_first_distance_from_a_boundary_A": 3}}, "largest_sideways_slip_between_neighbours_A": {"at_the_highest_stress": 0.4, "at_15_percent_not_fully_relaxed": 0.4}}}, "the_boundary_with_P": {"strain_percent_and_stress_GPa": {"r²SCAN": [[0.0, -15.1], [3.0, -1.1], [6.0, 10.2], [9.0, 18.7], [12.0, 26.0], [13.5, 28.7], [14.25, 28.9], [15.0, 17.3, "not fully relaxed"]], "PBEsol": [[0.0, -14.9], [3.0, -0.9], [6.0, 10.6], [9.0, 18.8], [12.0, 26.2], [13.5, 29.0], [14.25, 29.9], [15.0, 17.8, "not fully relaxed"]], "RPBE": [[0.0, -13.8], [3.0, -1.0], [6.0, 9.4], [9.0, 16.9], [12.0, 23.5], [13.5, 25.8], [14.25, 17.9, "not fully relaxed"], [15.0, 15.8, "not fully relaxed"]]}, "strength_GPa": {"r²SCAN": 28.9, "PBEsol": 29.9, "RPBE": 25.8}, "r²SCAN_at_the_highest_stress": {"mean_sideways_stress_GPa": 15.4, "shear_stress_on_the_plane_GPa": 0.0}, "r²SCAN_structures": {"most_stretched_bond": {"atoms": "W–W", "length_A": {"at_0_percent": 3.01, "at_the_highest_stress": 3.75}, "its_nearer_atom_from_a_boundary_A": 0.1}, "roomiest_hole": {"at_0_percent": {"radius_to_the_nearest_nucleus_A": 2.1, "that_atom's_first_distance_from_a_boundary_A": 2}, "at_the_highest_stress": {"radius_to_the_nearest_nucleus_A": 2.6, "that_atom's_first_distance_from_a_boundary_A": 0}, "at_15_percent_not_fully_relaxed": {"radius_to_the_nearest_nucleus_A": 2.9, "that_atom's_first_distance_from_a_boundary_A": 2}}, "largest_sideways_slip_between_neighbours_A": {"at_the_highest_stress": 0.9, "at_15_percent_not_fully_relaxed": 1.2}}}, "result": {"strength_GPa": {"r²SCAN": 28.9, "PBEsol": 29.9, "RPBE": 25.8}, "change_from_the_clean_boundary_percent": {"r²SCAN": -15.5, "PBEsol": -16.5, "RPBE": -17.3}, "agreement": "The methods span 14% of the highest strength. In r²SCAN, PBEsol and RPBE it's weaker than the clean boundary."}, "structure": {"about": "The bicrystal at its highest stress, relaxed in r²SCAN, in Cartesian Å. Its boundaries began near 0.5 and 0.0 of its height.", "cell": [[4.487, 0.0, 0.0], [-2.244, 4.76, 0.0], [0.0, 0.0, 29.849]], "atoms": ["W -1.12 2.23 -0.07", "W 1.13 4.30 -1.03", "W 1.13 1.87 2.06", "W -1.11 4.12 2.87", "W 3.37 1.45 3.59", "W 1.13 3.59 4.40", "W 1.13 0.92 5.25", "W -1.11 3.04 6.02", "W 3.37 0.41 6.81", "W 1.13 2.54 7.60", "W -1.11 4.65 8.43", "W 3.37 2.02 9.21", "W 1.13 4.14 10.01", "W 1.13 1.51 10.78", "W -1.12 3.63 11.62", "W 3.37 1.00 12.35", "W 1.13 3.07 13.27", "W 3.37 2.52 14.85", "W 1.13 0.45 13.89", "W 1.12 2.88 16.99", "W 3.37 0.64 17.80", "W -1.12 3.31 18.52", "W 1.13 1.17 19.32", "W 1.13 3.84 20.17", "W 3.37 1.71 20.94", "W -1.12 4.34 21.74", "W 1.13 2.22 22.53", "W 3.37 0.10 23.35", "W -1.12 2.73 24.14", "W 1.13 0.62 24.93", "W 1.13 3.25 25.70", "W 3.37 1.13 26.54", "W -1.11 3.76 27.28", "W 1.13 1.68 28.20", "P 1.13 4.76 15.21", "P 1.13 -0.01 0.29"]}, "run_times": ["r²SCAN stresses of the perfect crystal, for its lattice, in VASP (1 atoms): 92 s on 16 vCPUs (Intel Xeon).", "PBEsol stresses of the perfect crystal, for its lattice, in VASP (1 atoms): 43 s on 16 vCPUs (AMD EPYC).", "RPBE stresses of the perfect crystal, for its lattice, in VASP (1 atoms): 62 s on 16 vCPUs (AMD EPYC).", "r²SCAN relaxation in VASP, 16 runs (34 to 36 atoms): 1,035 to 5,176 s each on 32 vCPUs (AMD EPYC, Intel Xeon).", "r²SCAN single point from other starting moments in VASP, 2 runs (34 to 36 atoms): 854 to 1,042 s each on 32 vCPUs (AMD EPYC).", "PBEsol relaxation in VASP, 16 runs (34 to 36 atoms): 314 to 2,389 s each on 32 vCPUs (AMD EPYC, Intel Xeon).", "RPBE relaxation in VASP, 16 runs (34 to 36 atoms): 458 to 1,599 s each on 32 vCPUs (AMD EPYC, Intel Xeon)."]}